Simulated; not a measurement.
{"film": "amorphous InGaZnO₄ (cooled at 3 K/ps)", "defect": "an oxygen vacancy", "series": "Oxygen vacancies in amorphous InGaZnO₄ (cooled at 3 K/ps), from site to site", "method": "Plane-wave PAW DFT in our DFT code, at the one k-point (¼, ¼, ¼) and at the film's own fixed lattice. r²SCAN found the structures, with the middle of a smooth cutoff at 330 eV in the searches and then at 540 eV. HSE06, DD-PBE0 and HISS are single points at those structures, at 510 eV. DD-PBE0 has 1/ε∞ = 0.275 of exact exchange, by the film's calculated ε∞, and HISS is a double range-separated hybrid. An even number of electrons was relaxed without spin, and then tested for a lower magnetic state in r²SCAN, but in the hybrids only at saddles with a narrow gap. \"HSE06, relaxed\" is no single point, but has each structure converged again in HSE06. At each charge DFT relaxed starting structures about the site, and for a full shell that stayed there a learned potential proposed more. The lowest form at the site was taken, which needn't be the lowest in the cell. Where hops were searched, it then settled, step by step, into any lower minimum that it reaches with its electrons kept, either over less than 0.2 eV or, if that minimum is no hop away, by a way no higher than its lowest hop. Values are for the settled form unless they say otherwise. A vacancy lies at that O site of the perfect film which is left over when all O are matched to those by the least movement, so it can move while trapped electrons stay on some of the same metals. An ionised one often settles at another site, and its main level then includes that move. Annealing, which wasn't done, would let an ionised one find lower sites and the glass close up further about it, and so raise its levels. A hop moves an O or H by over 1.5 Å to another site, or changes what an H is bonded to. It keeps any trapped electrons at every minimum and saddle on its way, and in r²SCAN has a barrier back of at least 0.15 eV. Its barrier is r²SCAN's highest saddle over the start, with no zero-point energy or correction for images. Where it has several, those within 0.1 eV of that one were tested too, and some lower ones, as where its prefactor is large. Its rate adds the waiting time over any of them that lengthens the wait by a quarter or more in some method. An untested one may still be the slowest. A rate is along that one way, and counts no time in any minimum but the start. A hop's end may fall further. A single hop may be undone, so these aren't the activation energies of diffusion. Climbing-image nudged elastic bands (NEBs) ran towards the likeliest neighbouring minima. A saddle was sought at each hump, and any that converged was relaxed down both sides, until saddles, or NEBs with no hump, joined the two ends, or a few rounds had run. The lowest hops found are given, with each sort of end in turn. Rates are from harmonic transition-state theory with quantum modes and no thermal expansion, times Skodje and Truhlar's tunnelling factor for a parabolic barrier. A prefactor is one saddle's rate divided by exp(−barrier/kT), so it includes the zero-point energy, which the barrier leaves out. Every method's rate has r²SCAN's prefactor, in which any other mode within 15 cm⁻¹ of zero counts as 15. The modes are the whole cell's, at the lower cutoff. Structures and charges are r²SCAN's. In, Ga and Zn count as bonded to O within 2.65, 2.35 and 2.5 Å, and to H within 2.45, 2.2 and 2.25. A bond to O is broken or made if it passes that by 0.15 Å on both sides. Coordinates are in Å from the O, the vacant site, the H or the middle of two H.", "film's_making": "The film is modelled by 8 cubic, periodic and stoichiometric cells of 168 atoms, with no surface and no hydrogen of their own. A learned potential cooled each from a melt, at 3 K/ps from 1,900 to 700 K, at no pressure. r²SCAN relaxed the cells to zero pressure, though a cube keeps a shear stress of about 1 GPa, and aged them: it put a vacancy (neutral, and +2) or a proton at each O, or a hydride beside each metal atom, relaxed, undid that and relaxed again, and kept any form that was over 0.04 eV lower with no O–O or metal–metal bond. A wider search can still find lower ones. A sputtered or ALD film isn't made so, and its structure may differ.", "known_errors": "At 34 sites r²SCAN's search was repeated with twice the effort and another seed. Of their 50 lowest barriers, 37 stayed within 0.05 eV. The rest moved by a median of 24%, and three several-fold, mostly as the defect began in another form. At the full cutoff and with opposite finite differences, 12 hops' r²SCAN prefactors moved by 0.08 of a decade (root mean square; 20%), but the harmonic approximation itself wasn't tested. Converged again in cells eight times as large, in r²SCAN at the lower cutoff, 61 barriers moved by 0.10 eV (root mean square; 12% of their mean), and most where the defect rearranges the film widely. Nine more had saddles whose filled level lay over r²SCAN's conduction edge or within 0.3 eV of it, and at least four of those ionised. Even with their electrons kept at the defect, the nine fell by 25% on average (17% in HSE06 at those structures), and two by over 75%. At the same structures, 31 r²SCAN barriers differed in VASP by 0.05 eV (root mean square; 6%). Against the RPA at the same structures, 36 barriers of defects with H were on average 12% lower in r²SCAN, and 7 to 8% in HSE06 and DD-PBE0, while HISS's scattered by 12%. For 24 of bare vacancies, the root mean square difference was 5% in HSE06 and DD-PBE0, 10% in r²SCAN and 14% in HISS. ", "lab_check": "We found no measured barrier or rate that is known to be this defect's, so these values are unchecked. Models of films' anneals and transistors' drift that were built on like calculations have missed their tests against measurements.", "cell": {"atoms": "In24 Ga24 Zn24 O96", "side_Å": 12.76, "film's_density_g/cm³": 5.88}, "site": "cell 4, site 108 (GaZn3), an O that was chosen at random, apart from its cell's others", "charges": [{"charge": "+2", "start": {"vacant_O_site_in_the_perfect_film,_which_isn't_the_chosen_one": {"its_metals_(and_how_many_O_each_has)": "Ga at 1.84 Å (4 O), In at 2.18 Å (5 O), In at 2.19 Å (6 O)", "Bader_charge_e": -1.32, "electron's_potential_energy_over_the_mean_at_O_eV": 0.38}}, "search": "20 relaxations at neighbouring places, 58 NEBs and 57 saddles", "hops": [{"hop": "the vacancy moves", "saddles_on_the_way": 4, "at_the_highest": "a rearrangement on the way", "film's_change": {"furthest_move": "O by 1.71 Å", "move_over_0.5_Å": "3 O, 1 Ga, 4 Zn and 1 In", "bonds_broken": "1 In–O, 1 Ga–O and 3 Zn–O", "bonds_made": "4 In–O, 1 Ga–O and 4 Zn–O"}, "saddle": {"its_unstable_mode_moves_most": "Ga", "moving_O's_metals": "Zn at 1.91 Å (4 O), Zn at 1.94 Å (4 O), In at 2.10 Å (4 O)", "atoms_within_3.5_Å_of_the_moving_O_xyz": "O 0.00 0.00 0.00; Zn -0.47 -1.22 -1.38; Zn -1.41 0.33 1.30; In 2.08 0.29 0.11; Ga -0.98 1.82 -2.06; O -0.28 0.43 2.94; O -1.61 0.18 -2.53; O -1.90 -1.52 1.82; O 2.17 1.80 1.49; O 2.62 0.28 -1.84; In 0.04 -1.90 2.69; O -1.43 -2.84 -0.88; O 0.63 2.53 -2.11; O 0.44 -1.65 -3.02", "imaginary_wavenumber_cm⁻¹": 91}, "end": {"metals_about_the_emptied_site": "GaZn3"}, "end_over_the_start_eV": {"r²SCAN": 0.34, "HSE06": 0.31, "DD-PBE0": 0.29, "HISS": 0.27, "HSE06, relaxed": 0.3}, "barrier_eV": {"r²SCAN": 0.58, "HSE06": 0.59, "DD-PBE0": 0.59, "HISS": 0.62, "HSE06, relaxed": 0.6}, "barrier's_range_across_methods": {"eV": 0.04, "percent_of_their_mean": 6}, "zero-point_change_eV": -0.01, "rates": {"100 °C": {"prefactor_THz": 2.3, "log10_of_the_rate_per_second": {"r²SCAN": 4.5, "HSE06": 4.4, "DD-PBE0": 4.4, "HISS": 4.0, "HSE06, relaxed": 4.3}, "range_in_decades": 0.5}, "250 °C": {"prefactor_THz": 2.3, "log10_of_the_rate_per_second": {"r²SCAN": 6.8, "HSE06": 6.7, "DD-PBE0": 6.7, "HISS": 6.4, "HSE06, relaxed": 6.6}, "range_in_decades": 0.3}, "400 °C": {"prefactor_THz": 2.4, "log10_of_the_rate_per_second": {"r²SCAN": 8.0, "HSE06": 8.0, "DD-PBE0": 8.0, "HISS": 7.8, "HSE06, relaxed": 7.9}, "range_in_decades": 0.3}}}, {"hop": "the vacancy moves", "saddles_on_the_way": 4, "at_the_highest": "a rearrangement on the way", "film's_change": {"furthest_move": "O by 1.91 Å", "move_over_0.5_Å": "8 O, 1 Ga, 1 Zn and 1 In", "bonds_broken": "2 In–O, 1 Ga–O and 2 Zn–O", "bonds_made": "2 In–O, 1 Ga–O and 3 Zn–O"}, "saddle": {"its_unstable_mode_moves_most": "O", "moving_O's_metals": "Ga at 1.79 Å (4 O), Zn at 2.01 Å (4 O), Zn at 2.09 Å (4 O)", "atoms_within_3.5_Å_of_the_moving_O_xyz": "O 0.00 0.00 0.00; Ga -1.44 0.25 1.04; Zn 1.37 -1.47 -0.03; Zn -0.77 0.67 -1.82; O -2.40 1.00 -0.69; In 1.58 2.28 -0.09; Zn -1.15 -2.41 -0.85; O 0.88 1.67 -2.10; O 1.58 -1.42 -1.96; O -1.78 -1.42 1.90; O 2.81 0.72 -0.68; O 0.21 -3.12 0.37; O 2.38 -1.44 1.65; O 0.07 3.15 1.03; Ga 2.15 0.27 -2.61; O -2.18 1.31 2.26; O -1.27 -0.70 -3.18", "imaginary_wavenumber_cm⁻¹": 85}, "end": {"metals_about_the_emptied_site": "In3Zn"}, "end_over_the_start_eV": {"r²SCAN": 0.32, "HSE06": 0.34, "DD-PBE0": 0.35, "HISS": 0.37, "HSE06, relaxed": 0.33}, "barrier_eV": {"r²SCAN": 0.77, "HSE06": 0.86, "DD-PBE0": 0.88, "HISS": 0.99, "HSE06, relaxed": 0.87}, "barrier's_range_across_methods": {"eV": 0.22, "percent_of_their_mean": 25}, "zero-point_change_eV": -0.03, "other_saddles_that_slow_it": [{"over_r²SCAN's_highest_eV": {"r²SCAN": 0.0, "HSE06": 0.02, "DD-PBE0": 0.02, "HISS": 0.03}, "imaginary_wavenumber_cm⁻¹": 63, "zero-point_change_eV": -0.04, "prefactor_THz": {"100 °C": 77.0, "250 °C": 68.0, "400 °C": 64.0}}, {"over_r²SCAN's_highest_eV": {"r²SCAN": -0.05, "HSE06": -0.12, "DD-PBE0": -0.13, "HISS": -0.22}, "imaginary_wavenumber_cm⁻¹": 69, "zero-point_change_eV": 0.0, "prefactor_THz": {"100 °C": 5.5, "250 °C": 5.5, "400 °C": 5.5}}, {"over_r²SCAN's_highest_eV": {"r²SCAN": -0.11, "HSE06": -0.15, "DD-PBE0": -0.16, "HISS": -0.22}, "imaginary_wavenumber_cm⁻¹": 47, "zero-point_change_eV": -0.01, "prefactor_THz": {"100 °C": 12.0, "250 °C": 12.0, "400 °C": 11.0}}], "rates": {"100 °C": {"prefactor_THz": 41.0, "log10_of_the_rate_per_second": {"r²SCAN": 2.7, "HSE06": 1.6, "DD-PBE0": 1.4, "HISS": -0.2, "HSE06, relaxed": 1.6}, "range_in_decades": 2.9}, "250 °C": {"prefactor_THz": 37.0, "log10_of_the_rate_per_second": {"r²SCAN": 5.6, "HSE06": 4.9, "DD-PBE0": 4.7, "HISS": 3.7, "HSE06, relaxed": 4.8}, "range_in_decades": 1.9}, "400 °C": {"prefactor_THz": 35.0, "log10_of_the_rate_per_second": {"r²SCAN": 7.1, "HSE06": 6.6, "DD-PBE0": 6.5, "HISS": 5.8, "HSE06, relaxed": 6.6}, "range_in_decades": 1.3}}, "notes": ["Its rates count the other saddles given too, while the barrier and the prefactor beside them are those of r²SCAN's highest alone. A height over it is from single points at both saddles, as the search left them, with spin tested only at a narrow gap. Relaxed HSE06 takes HSE06's."]}, {"hop": "the vacancy moves", "saddles_on_the_way": 3, "at_the_highest": "a rearrangement on the way", "film's_change": {"furthest_move": "O by 2.10 Å", "move_over_0.5_Å": "10 O, 3 Zn, 1 Ga and 1 In", "bonds_broken": "2 In–O, 2 Ga–O and 3 Zn–O", "bonds_made": "2 In–O, 1 Ga–O and 5 Zn–O"}, "saddle": {"its_unstable_mode_moves_most": "O", "moving_O's_metals": "Ga at 1.83 Å (4 O), In at 2.04 Å (5 O)", "atoms_within_3.5_Å_of_the_moving_O_xyz": "O 0.00 0.00 0.00; Ga -1.82 0.23 0.01; In 1.36 1.34 -0.74; O -2.02 0.00 -1.83; Zn 1.10 -0.86 2.52; O 0.66 0.98 2.71; Ga -1.00 -1.30 -2.46; O -2.48 -1.32 0.95; Zn -1.13 -2.76 0.66; O 2.56 -1.19 1.37; O 0.51 1.70 -2.74; O -2.95 1.59 0.40; O 3.14 0.39 -1.27; O -1.40 -2.81 -1.49", "imaginary_wavenumber_cm⁻¹": 64}, "end": {"metals_about_the_emptied_site": "InGaZn"}, "end_over_the_start_eV": {"r²SCAN": 0.48, "HSE06": 0.43, "DD-PBE0": 0.41, "HISS": 0.34, "HSE06, relaxed": 0.43}, "barrier_eV": {"r²SCAN": 0.87, "HSE06": 0.82, "DD-PBE0": 0.81, "HISS": 0.71, "HSE06, relaxed": 0.82}, "barrier's_range_across_methods": {"eV": 0.15, "percent_of_their_mean": 19}, "zero-point_change_eV": 0.02, "other_saddles_that_slow_it": [{"over_r²SCAN's_highest_eV": {"r²SCAN": -0.1, "HSE06": 0.04, "DD-PBE0": 0.07, "HISS": 0.28}, "imaginary_wavenumber_cm⁻¹": 85, "zero-point_change_eV": -0.03, "prefactor_THz": {"100 °C": 41.0, "250 °C": 37.0, "400 °C": 35.0}}, {"over_r²SCAN's_highest_eV": {"r²SCAN": -0.1, "HSE06": 0.06, "DD-PBE0": 0.1, "HISS": 0.31}, "imaginary_wavenumber_cm⁻¹": 63, "zero-point_change_eV": -0.04, "prefactor_THz": {"100 °C": 77.0, "250 °C": 68.0, "400 °C": 64.0}}], "rates": {"100 °C": {"prefactor_THz": 25.0, "log10_of_the_rate_per_second": {"r²SCAN": 1.7, "HSE06": 1.6, "DD-PBE0": 1.4, "HISS": -0.2, "HSE06, relaxed": 1.6}, "range_in_decades": 1.8}, "250 °C": {"prefactor_THz": 32.0, "log10_of_the_rate_per_second": {"r²SCAN": 5.1, "HSE06": 4.9, "DD-PBE0": 4.8, "HISS": 3.7, "HSE06, relaxed": 4.9}, "range_in_decades": 1.4}, "400 °C": {"prefactor_THz": 35.0, "log10_of_the_rate_per_second": {"r²SCAN": 7.0, "HSE06": 6.7, "DD-PBE0": 6.6, "HISS": 5.8, "HSE06, relaxed": 6.7}, "range_in_decades": 1.1}}, "notes": ["Its rates count the other saddles given too, while the barrier and the prefactor beside them are those of r²SCAN's highest alone. A height over it is from single points at both saddles, as the search left them, with spin tested only at a narrow gap. Relaxed HSE06 takes HSE06's."]}]}, {"charge": "0", "start": {"vacant_O_site_in_the_perfect_film": {"its_metals_(and_how_many_O_each_has)": "Ga at 1.85 Å (4 O), Zn at 2.03 Å (4 O), Zn at 2.07 Å (4 O), Zn at 2.09 Å (4 O)", "Bader_charge_e": -1.3, "electron's_potential_energy_over_the_mean_at_O_eV": -0.24}, "trapped_electrons": {"of_the_highest_filled_level": "Ga with 3 O has 18% (and gains 0.64 e), Zn with 3 O has 12% (and gains 0.34 e), Zn with 3 O has 12% (and gains 0.28 e)", "closest_of_those_metals": "Zn–Zn at 2.47 Å, against 2.67 in the perfect film"}}, "search": "14 relaxations at neighbouring places, 20 NEBs and 23 saddles", "ionising": "It can give electrons to the conduction band. In r²SCAN the lowest such way found has its top 0.49 eV over the start. That is only an upper bound, and has no rate, since the band lies well over its true edge at this k-point. That way is lower than any hop that was found at this charge, so in r²SCAN it would probably ionise first.", "hops": [{"hop": "the vacancy moves", "saddles_on_the_way": 2, "film's_change": {"furthest_move": "O by 3.46 Å", "move_over_0.5_Å": "2 O, 1 In and 2 Zn", "bonds_broken": "3 In–O, 1 Ga–O and 4 Zn–O", "bonds_made": "1 Ga–O and 5 Zn–O"}, "saddle": {"its_unstable_mode_moves_most": "O", "moving_O's_metals": "Zn at 1.97 Å (4 O), Zn at 1.99 Å (4 O), In at 2.05 Å (4 O)", "atoms_within_3.5_Å_of_the_moving_O_xyz": "O 0.00 0.00 0.00; Zn 1.65 -0.23 1.05; Zn -0.11 -1.96 -0.28; In 0.00 1.95 -0.62; Ga -2.15 -0.51 1.32; O 1.00 -2.07 1.38; O -0.49 1.01 -2.51; O 1.43 1.30 2.26; O 0.10 -1.96 -2.25; O -1.09 -0.11 2.82; O -1.34 2.64 0.77; Ga 0.57 -0.41 -3.18; In -0.53 2.03 2.75", "imaginary_wavenumber_cm⁻¹": 182}, "end": {"trapped_electrons": {"of_the_highest_filled_level": "In with 3 O has 23% (and gains 0.76 e), Zn with 3 O has 12% (and gains 0.27 e)", "closest_of_those_metals": "In–Zn at 2.63 Å, against 3.33 in the perfect film"}, "metals_about_the_emptied_site": "In2GaZn"}, "end_over_the_start_eV": {"r²SCAN": -0.66, "HSE06": -0.82, "DD-PBE0": -0.83, "HISS": -0.95, "HSE06, relaxed": -0.81}, "barrier_eV": {"r²SCAN": 1.49, "HSE06": 1.65, "DD-PBE0": 1.77, "HISS": 2.01, "HSE06, relaxed": 1.63}, "barrier's_range_across_methods": {"eV": 0.53, "percent_of_their_mean": 31}, "zero-point_change_eV": -0.05, "rates": {"100 °C": {"prefactor_THz": 310.0, "log10_of_the_rate_per_second": {"DD-PBE0": -9.4}}, "250 °C": {"prefactor_THz": 280.0, "log10_of_the_rate_per_second": {"DD-PBE0": -2.6}}, "400 °C": {"prefactor_THz": 270.0, "log10_of_the_rate_per_second": {"DD-PBE0": 1.2}}}, "notes": ["At the saddle, in r²SCAN, HSE06, HISS and relaxed HSE06, the highest filled level lies over the conduction edge or within 0.3 eV of it, so in a larger cell the band may take its electrons."]}]}], "note_on_the_runs": "A run of rough relaxations has up to four, with the time of all and the steps of the longest.", "run_times": ["rough r²SCAN relaxations of a search, in our DFT code, 11 runs (167 atoms): 134 to 401 s each on 8 vCPUs (AMD EPYC, Intel Xeon).", "rough r²SCAN bands, with their saddles and descents, in our DFT code, 78 runs (167 atoms): 94 to 1,657 s each on 8 vCPUs (AMD EPYC, Intel Xeon).", "r²SCAN saddle search and single point, in our DFT code, 5 runs (167 atoms): 328 to 838 s each on 8 vCPUs (AMD EPYC, Intel Xeon).", "single points in HSE06, DD-PBE0, HISS, with the search for lower states, in our DFT code, 2 runs (167 atoms): 38 to 66 s each on one H100.", "HSE06 saddle search and single point, in our DFT code (167 atoms): 37 s on one H100.", "r²SCAN relaxation and single point, in our DFT code, 4 runs (167 atoms): 187 to 368 s each on 8 vCPUs (AMD EPYC).", "HSE06 relaxation and single point, in our DFT code (167 atoms): 25 s on one H100.", "the whole cell's rough r²SCAN force constants, by finite differences, in our DFT code, 4 runs (167 atoms): 165 to 200 s each on one H200.", "the whole cell's rough r²SCAN force constants, by finite differences, in our DFT code, 5 runs (167 atoms): 173 to 271 s each on one H100.", "single points in HSE06, DD-PBE0, HISS, with the search for lower states, in our DFT code, 6 runs (167 atoms): 38 to 148 s each on one H200.", "HSE06 saddle search and single point, in our DFT code, 3 runs (167 atoms): 28 to 42 s each on one H200.", "HSE06 relaxation and single point, in our DFT code, 3 runs (167 atoms): 24 to 27 s each on one H200.", "single points in r²SCAN, HSE06, DD-PBE0, HISS, with the search for lower states, in our DFT code, 5 runs (167 atoms): 39 to 54 s each on one H100."]}